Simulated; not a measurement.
{"subject": "Segregation of N to the Σ9 (114)[1-10] symmetric tilt boundary of Cu (fcc)", "series": ["Guests at the Σ9 (114)[1-10] symmetric tilt boundary of Cu (fcc), in which the guest changes", "N at the grain boundaries of Cu (fcc), in which the boundary changes", "N at the Σ9 (114)[1-10] symmetric tilt boundary of fcc metals, in which the host changes"], "method": "Plane-wave PAW r²SCAN, at a cutoff of 510 eV, with no spin–orbit coupling, zero-point energy or entropy. The periodic cell has 216 sites and one guest for every 1.08 nm² of the boundary, 10.1 Å from its images. Its size is fixed, and its second boundary, whose atoms are held, is 11.5 Å away. The learned potential PET-MAD proposed forms at the boundary from 66 starts. r²SCAN relaxed 7 of those forms, mostly the likeliest to be lowest. The perfect crystal, in a cell of 108 sites, was searched likewise. The starts had the guest both on sites and in holes, and an atom that it replaces goes to the perfect crystal. A guest beside a vacancy wasn't tried, and a large one may lie lower there. Relaxations ran to 0.015 eV/Å, looser than the program's default, on 4 k-points with a Gaussian smearing of 0.25 eV. Each energy is a single point on 24 k-points, at a smearing of 0.15 eV, with a search for lower electronic states, extrapolated to no smearing. In those the program solves a few k-points and interpolates to the rest, which isn't its default, and the search's trials take a coarser mesh. The other cells' meshes are about as dense. The other methods are such single points on r²SCAN's lowest structures, scaled to their own volume of Cu: PBEsol (480 eV, lengths × 0.9964) and RPBE (480 eV, lengths × 1.0269). Neighbours are an element's atoms up to 1.25 times as far as its nearest. A segregation energy is a form's energy less that of the guest's lowest form in the perfect crystal, so a negative one means that the boundary binds it. Whether the guest would dissolve or precipitate isn't tested.", "known_errors": "In our tests on 14 cases in metals, twice the area moved the lowest segregation energy by 0.04 eV on average (6% of the mean size, and at most 0.20 eV), and the change in the work of separation by 0.05 eV on average (5% of the mean size, and at most 0.39 eV). Harder searches on other potentials found a form over 0.05 eV lower, in the bulk or at the boundary, in none of 40 random cases, and on the faces in 1 of 40.", "lab_check": "This sort missed its lab check, of segregation energies in metals. Differences between guests' enthalpies in one metal were off by 0.43 eV, or 139% of their measured size. The median of three of our higher-energy boundaries stood for a polycrystal. Ours is the lowest site's energy at 0 K, while a measurement is made hot, and averages over many sites.", "clean_boundary": {"method": "r²SCAN", "crystal": "fcc", "sigma": 9, "disorientation_deg": 38.94, "energy_J_m2": 0.664, "excess_volume_A": 0.12, "work_of_separation_J_m2": 3.12, "roomiest_hole_radius_A": 1.9, "roomiest_hole_radius_in_the_bulk_A": 1.79, "repeat_in_coincidence_cells": 1, "found_by": "A search of 12,279 trials on interatomic potentials, ranked by the learned PET-MAD, varied the grains' slide, the boundary's number of atoms and its repeat, at the crystal's composition. r²SCAN relaxed the lowest candidates, and this is the lowest of those that ended soundly, or the simplest that ties with it."}, "in_the_perfect_crystal": [{"form": "interstitial", "r²SCAN": {"nearest_site_of_the_clean_cell_A": 1.79, "guest_to_neighbours_A": {"Cu": [1.91, 1.91, 1.91, 1.91, 1.91, 1.91]}, "guest_Voronoi_volume_A3": 7.0, "largest_move_of_the_host_A": 0.13, "guest_Bader_charge_e": -1.26}}, {"form": "off its site, with one Cu site left empty 1.6 Å away", "r²SCAN": {"site_without_the_guest": {"neighbours": "12 Cu at a mean 2.53 Å", "Voronoi_volume_A3": 11.4}, "guest_off_that_site_A": 1.63, "guest_to_neighbours_A": {"Cu": [1.88, 1.89, 1.89, 1.89, 1.98]}, "guest_Voronoi_volume_A3": 9.6, "largest_move_of_the_host_A": 0.1, "guest_Bader_charge_e": -1.16, "above_the_lowest_eV": 0.8}}], "at_the_boundary": [{"form": "interstitial, 0.8 Å from the plane", "such_places_per_nm2": 7.37, "r²SCAN": {"nearest_site_of_the_clean_cell_A": 1.68, "guest_to_neighbours_A": {"Cu": [1.93, 1.95, 1.95, 1.95, 1.96, 1.96]}, "guest_Voronoi_volume_A3": 7.5, "largest_move_of_the_host_A": 0.25, "guest_Bader_charge_e": -1.23, "segregation_energy_eV": -0.54}}, {"form": "interstitial, 1.8 Å from the plane", "such_places_per_nm2": 7.37, "r²SCAN": {"nearest_site_of_the_clean_cell_A": 1.78, "guest_to_neighbours_A": {"Cu": [1.93, 1.93, 1.94, 1.95, 1.95, 1.95]}, "guest_Voronoi_volume_A3": 7.4, "largest_move_of_the_host_A": 0.16, "guest_Bader_charge_e": -1.25, "segregation_energy_eV": -0.51}}, {"form": "interstitial, 2.5 Å from the plane", "such_places_per_nm2": 7.37, "r²SCAN": {"nearest_site_of_the_clean_cell_A": 1.77, "guest_to_neighbours_A": {"Cu": [1.93, 1.93, 1.95, 1.95, 1.95, 1.96]}, "guest_Voronoi_volume_A3": 7.4, "largest_move_of_the_host_A": 0.18, "guest_Bader_charge_e": -1.25, "segregation_energy_eV": -0.5}}, {"form": "interstitial, 0.2 Å from the plane", "such_places_per_nm2": 7.37, "r²SCAN": {"nearest_site_of_the_clean_cell_A": 1.64, "guest_to_neighbours_A": {"Cu": [1.9, 1.9, 1.94, 1.94, 1.94, 1.94]}, "guest_Voronoi_volume_A3": 7.2, "largest_move_of_the_host_A": 0.28, "guest_Bader_charge_e": -1.24, "segregation_energy_eV": -0.3}}, {"form": "interstitial, 1.9 Å from the plane", "such_places_per_nm2": 7.37, "r²SCAN": {"nearest_site_of_the_clean_cell_A": 1.86, "guest_to_neighbours_A": {"Cu": [1.97, 1.97, 1.97, 1.98, 2.01, 2.01, 2.46]}, "guest_Voronoi_volume_A3": 7.4, "largest_move_of_the_host_A": 0.11, "guest_Bader_charge_e": -1.23, "segregation_energy_eV": -0.3}}, {"form": "interstitial, 3.7 Å from the plane", "such_places_per_nm2": 7.37, "r²SCAN": {"nearest_site_of_the_clean_cell_A": 1.75, "guest_to_neighbours_A": {"Cu": [1.9, 1.9, 1.9, 1.9, 1.96, 2.14]}, "guest_Voronoi_volume_A3": 7.4, "largest_move_of_the_host_A": 0.19, "guest_Bader_charge_e": -1.25, "segregation_energy_eV": -0.28}}], "lowest_form": {"segregation_energy_eV": {"r²SCAN": -0.54, "PBEsol": -0.54, "RPBE": -0.42}, "agreement": "The methods agree on the sign. In r²SCAN, PBEsol and RPBE the boundary binds the guest. They span 0.12 eV, or 22% of the largest."}, "cohesion": {"method": "The cell is parted at the weakest cut that was found for the clean boundary (others may be as weak) by 13 Å of vacuum, with a dipole correction, and relaxed. The change in the work of separation is the guest's energy on the faces less that in its lowest form at the boundary (Rice and Wang's measure), so a positive one strengthens it and a negative one embrittles it. This is ideal brittle parting, with no plasticity, and it matters only as far as the guest gathers there. r²SCAN relaxed 5 of the potential's forms on the faces.", "lab_check": "This sort passed its lab check, of the sign of a guest's effect on cohesion in metals. Most of those measurements are loose, and the size of the change is unchecked.", "doubts": ["Some of these results are doubtful; see the notes after them."], "with_the_guest_in_its_lowest_form_on_or_just_under_either_face": {"form": "added, 0.7 Å beneath the outermost plane of a face, though open to the vacuum", "r²SCAN": {"guest_to_neighbours_A": {"Cu": [1.89, 1.89, 1.89, 1.89, 2.25]}, "largest_move_of_the_host_A": 0.12, "guest_Bader_charge_e": -1.18, "change_in_work_function_eV": 0.07, "segregation_energy_eV": -1.6}, "change_in_work_of_separation_eV_per_guest": {"r²SCAN": -1.05, "PBEsol": -1.09, "RPBE": -0.97}, "at_this_coverage": {"r²SCAN": {"J_m2": -0.16, "percent_of_the_clean_work": -5.0}}, "agreement": "The methods agree on the sign. In r²SCAN, PBEsol and RPBE it lowers the work of separation of the boundary. They span 0.12 eV, or 11% of the largest."}, "with_the_guest_left_where_that_cut_finds_it": {"form": "added, 0.7 Å beyond the outermost plane of a face", "r²SCAN": {"guest_to_neighbours_A": {"Cu": [1.81, 1.83, 1.83]}, "largest_move_of_the_host_A": 0.19, "guest_Bader_charge_e": -1.0, "change_in_work_function_eV": 0.26, "segregation_energy_eV": -0.82}, "change_in_work_of_separation_eV_per_guest": {"r²SCAN": -0.27, "PBEsol": -0.32, "RPBE": -0.37}, "at_this_coverage": {"r²SCAN": {"J_m2": -0.04, "percent_of_the_clean_work": -1.3}}, "agreement": "The methods agree on the sign. In r²SCAN, PBEsol and RPBE it lowers the work of this parting, which isn't the easiest. They span 0.10 eV, or 27% of the largest."}, "notes_on_the_results": {"doubts": ["Relaxed again without the guest, the host of the lowest form on the faces ends in another form, 0.17 eV below the clean parted cell in r²SCAN. The guest's energies there count from that host. If it takes that form only once the guest has gone, they're too high by as much."]}}, "structure": {"about": "The lowest form at the boundary, relaxed in r²SCAN, in Å, from the guest outwards. The boundary is normal to z.", "cell": [[10.113, 0.0, 0.0], [5.057, 10.727, 0.0], [0.0, 0.0, 22.992]], "atoms": "N 0.00 0.00 0.00; Cu 0.00 1.74 0.84; Cu 1.33 0.34 -1.38; Cu -1.33 0.33 -1.38; Cu 0.00 -1.94 -0.22; Cu 1.32 -0.47 1.38; Cu -1.32 -0.47 1.38; Cu 2.55 1.62 0.76; Cu -2.56 1.62 0.76; Cu 2.56 -1.84 -0.24; Cu -2.56 -1.85 -0.24; Cu 1.27 2.92 -0.88; Cu -1.28 2.92 -0.88; Cu 0.00 -2.47 2.36; Cu 1.27 -2.08 -2.41; Cu -1.27 -2.08 -2.41; Cu -1.28 1.43 2.95; Cu 1.28 1.44 2.95; Cu 0.00 2.06 -2.88; Cu 0.00 -0.26 -3.60; Cu 3.80 0.30 -1.26; Cu -3.81 0.30 -1.26; Cu -3.80 -0.46 1.35; Cu 3.80 -0.46 1.35; Cu -1.27 -0.88 3.79; Cu 1.27 -0.88 3.79; Cu 1.26 -3.90 0.82; Cu -1.27 -3.90 0.82; Cu 2.53 -2.44 2.33; Cu -2.53 -2.44 2.33; Cu 0.00 -4.00 -1.39; Cu 1.27 3.64 1.83; Cu -1.28 3.64 1.83; Cu -2.54 2.04 -2.86; Cu 2.54 2.05 -2.87; Cu 2.53 -0.26 -3.57; Cu -2.53 -0.26 -3.57; Cu 0.00 4.82 0.13; Cu 3.79 2.89 -0.87; Cu 2.53 -3.98 -1.39; Cu -2.53 -3.98 -1.39; Cu 3.79 -2.05 -2.40; Cu -3.79 -2.05 -2.40; Cu 3.80 1.42 2.92; Cu -3.80 1.42 2.92; Cu 0.00 4.48 -2.30; Cu 0.00 0.89 5.00; Cu 0.00 3.33 3.94; Cu 0.00 -2.63 -4.51; Cu 5.06 1.57 0.73; Cu -5.06 -1.81 -0.25; Cu 1.26 1.46 -5.02; Cu -1.27 1.46 -5.02; Cu 3.79 -0.87 3.77; Cu -3.80 -0.87 3.77; Cu 2.53 4.83 0.13; Cu -2.54 4.83 0.13; Cu -3.80 -3.90 0.81; Cu 3.80 3.61 1.81; Cu 1.27 -3.30 4.34; Cu -1.27 -3.30 4.34; Cu 2.54 4.48 -2.30; Cu -2.54 4.48 -2.30; Cu -2.54 0.89 5.00; Cu 2.53 0.89 5.00; Cu 2.54 3.33 3.95; Cu -2.54 3.33 3.95; Cu 0.00 -5.05 2.81; Cu 2.53 -2.62 -4.50; Cu -2.53 -2.62 -4.50; Cu 1.26 -4.48 -3.48; Cu -1.26 -4.48 -3.48; Cu 1.26 3.78 -4.32; Cu -1.27 3.78 -4.32; Cu 1.26 -0.85 -5.72; Cu -1.27 -0.85 -5.72; Cu 0.00 -1.58 5.80; Cu -5.06 -2.44 2.32; Cu 5.06 2.04 -2.86; Cu -5.06 -0.26 -3.57; Cu 2.52 -5.04 2.80; Cu -2.53 -5.04 2.80; Cu 3.79 1.46 -5.02; Cu -3.80 1.46 -5.02; Cu 2.53 -1.57 5.80; Cu -2.54 -1.58 5.80; Cu -5.06 -3.97 -1.38; Cu -3.80 -3.30 4.34; Cu 1.26 2.75 6.02; Cu -1.27 2.75 6.02; Cu -3.79 -4.47 -3.47; Cu 3.79 3.77 -4.32; Cu 3.79 -0.85 -5.71; Cu -3.80 -0.85 -5.71; Cu 5.06 4.82 0.13; Cu 6.32 2.89 -0.87; Cu 5.06 4.46 -2.30; Cu 1.26 0.20 7.01; Cu -1.27 0.19 7.01; Cu 5.06 0.90 4.99; Cu 0.00 3.18 -6.45; Cu 5.06 3.33 3.94; Cu -0.01 0.89 -7.18; Cu -5.06 -2.62 -4.50; Cu 1.26 5.13 5.07; Cu -1.27 5.13 5.07; Cu 1.26 -3.32 -6.53; Cu -1.27 -3.32 -6.53; Cu -6.32 -3.89 0.81; Cu 6.31 3.61 1.81; Cu 0.00 -5.17 -5.51; Cu 0.00 -3.88 6.51; Cu 2.52 3.18 -6.45; Cu 3.79 2.75 6.02; Cu -2.53 3.18 -6.46; Cu 2.52 0.89 -7.18; Cu -5.06 -5.02 2.81; Cu -2.54 0.89 -7.18; Cu -5.06 -1.57 5.80; Cu -0.01 -1.55 -7.73; Cu 2.53 -5.16 -5.50; Cu -2.53 -5.16 -5.50; Cu 3.79 0.20 7.02; Cu -3.80 0.20 7.02; Cu 2.52 -3.88 6.51; Cu -2.53 -3.88 6.51; Cu 3.79 5.13 5.08; Cu -3.80 -3.32 -6.53; Cu 2.52 -1.55 -7.73; Cu -2.54 -1.55 -7.73; Cu -0.01 2.05 8.03; Cu 1.26 -2.17 7.95; Cu -1.27 -2.17 7.95; Cu -6.32 -3.30 4.34; Cu -6.32 -4.47 -3.47; Cu -0.01 4.53 7.21; Cu 6.32 3.77 -4.32; Cu 2.52 2.05 8.03; Cu -2.53 2.05 8.03; Cu 5.05 3.18 -6.46; Cu 5.05 0.89 -7.18; Cu 2.52 4.53 7.21; Cu -2.53 4.53 7.21; Cu 3.79 -2.18 7.95; Cu -3.80 -2.18 7.95; Cu -5.06 -5.17 -5.50; Cu -0.01 -0.38 9.09; Cu -5.06 -3.88 6.51; Cu 6.31 2.75 6.02; Cu 1.26 4.99 -7.59; Cu -1.27 4.99 -7.59; Cu 1.26 2.63 -8.74; Cu -1.27 2.63 -8.74; Cu 1.26 0.02 -9.16; Cu -1.27 0.02 -9.16; Cu -5.06 -1.54 -7.72; Cu -0.01 -3.83 -8.60; Cu 2.52 -0.38 9.09; Cu -2.53 -0.38 9.10; Cu 6.31 5.13 5.08; Cu -6.32 -3.31 -6.53; Cu 5.05 2.05 8.04; Cu 2.52 -3.83 -8.60; Cu -2.54 -3.83 -8.60; Cu 3.79 4.99 -7.59; Cu 1.26 -4.47 8.68; Cu -1.27 -4.47 8.68; Cu 3.79 2.63 -8.74; Cu -3.80 2.63 -8.74; Cu 5.05 4.53 7.22; Cu 3.79 0.02 -9.16; Cu -3.80 0.02 -9.16; Cu 1.25 3.82 9.22; Cu -1.27 3.82 9.22; Cu 1.26 1.53 10.10; Cu -1.27 1.53 10.10; Cu 0.00 -1.94 -10.14; Cu -5.06 -0.38 9.10; Cu -3.80 -4.47 8.68; Cu 0.00 -2.73 10.24; Cu 2.52 -1.94 -10.14; Cu -2.53 -1.94 -10.14; Cu 3.78 3.82 9.22; Cu -5.06 -3.83 -8.60; Cu 0.00 1.41 -10.71; Cu 0.00 4.73 -9.73; Cu -2.53 -2.73 10.24; Cu 2.53 -2.73 10.24; Cu 3.79 1.53 10.11; Cu -3.80 1.53 10.11; Cu 6.32 4.99 -7.59; Cu 2.52 1.41 -10.71; Cu -2.53 1.41 -10.71; Cu 2.52 4.73 -9.73; Cu -2.53 4.73 -9.73; Cu 1.26 -0.63 11.23; Cu -1.27 -0.63 11.23; Cu -5.06 -1.94 -10.14; Cu 1.26 -3.95 -10.78; Cu -1.27 -3.95 -10.78; Cu -6.33 -4.47 8.68; Cu -5.06 -2.73 10.24; Cu 6.31 3.82 9.22; Cu 3.79 -0.63 11.23; Cu -3.80 -0.63 11.23; Cu 1.26 3.43 -11.35; Cu -1.27 3.43 -11.35; Cu 5.05 1.41 -10.71; Cu 0.00 -5.34 10.66; Cu 5.05 4.73 -9.73; Cu -3.80 -3.95 -10.78; Cu 2.52 -5.34 10.66; Cu -2.53 -5.34 10.66; Cu 3.79 3.43 -11.35; Cu -5.06 -5.34 10.66; Cu -6.33 -3.95 -10.78; Cu 6.32 3.43 -11.35"}, "run_times": ["relaxations with the learned potential PET-MAD, which propose the guest's sites, 4 runs (108 to 216 atoms): 190 to 595 s each on 16 vCPUs (AMD EPYC, Intel Xeon).", "r²SCAN relaxation, 3 runs (108 to 109 atoms): 95 to 154 s each on 8 vCPUs (AMD EPYC).", "r²SCAN single point, with a search for lower electronic states, in the DFT code, 3 runs (108 to 216 atoms): 36 to 87 s each on one H200.", "r²SCAN single point, with a search for lower electronic states, in the DFT code, 2 runs (108 to 109 atoms): 411 to 414 s each on 16 vCPUs (AMD EPYC).", "PBEsol stresses of the perfect crystal, for its lattice, in the DFT code (1 atoms): 4 s on 16 vCPUs (AMD EPYC).", "PBEsol single point, with a search for lower electronic states, in the DFT code, 2 runs (108 to 109 atoms): 22 to 26 s each on one H200.", "RPBE stresses of the perfect crystal, for its lattice, in the DFT code (1 atoms): 5 s on 16 vCPUs (AMD EPYC).", "RPBE single point, with a search for lower electronic states, in the DFT code (109 atoms): 30 s on one H200.", "RPBE single point, with a search for lower electronic states, in the DFT code, 7 runs (108 to 217 atoms): 30 to 69 s each on one H100.", "r²SCAN relaxation, 9 runs (216 to 217 atoms): 309 to 1,675 s each on 16 vCPUs (AMD EPYC, Intel Xeon).", "r²SCAN single point, with a search for lower electronic states, in the DFT code, 10 runs (216 to 217 atoms): 69 to 106 s each on one H100.", "PBEsol single point, with a search for lower electronic states, in the DFT code, 6 runs (216 to 217 atoms): 40 to 60 s each on one H100.", "r²SCAN relaxation (216 atoms): 18 s on one H200.", "r²SCAN relaxation, 9 runs (215 to 217 atoms): 17 to 30 s each on one H100."]}